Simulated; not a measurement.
{"series": "The 180° wall on (110), with the tetragonal pattern reversed and the polar layers in register, moving so that the threefold oxygens pass through the cations' plane, into the next tetrahedron along c, with La in place of a cation paired with a vacancy of O, with a charge of +1, at (0, 0, 0) and (0.25, −0.25, 0.25) of the non-polar parent's cell, in a supercell of 216 sites", "what_changes": "the crystal", "about": "These values are gathered from the members' own records, and the series may have further members that aren't given here. A pair of members is compared in the methods that have both. The methods disagree on it if two put it in opposite orders, each by more than any stated margin, and it's otherwise too close to tell if one is within that margin. Signs are counted likewise. A percentage is null where the mean size is within the margin. Agreement between methods doesn't show that they're right.", "quantities": [{"quantity": "the defect's binding energy to the wall, in eV", "methods_and_checks": ["Plane-wave PAW DFT at 0 K in the DFT code. The structures are r²SCAN+rVV10's, and the other methods are single points on those, scaled to their own lattices. No measured binding energy was found. In cells of 1.5 to 2.25 times the area, those of 54 cases in wurtzites changed on average by 7% of their mean size (one more took another form), three in PbTiO₃ by 27% and nine in HfO₂ by 23%."], "members": [{"member": "HfO₂", "note": "At 1 of its places the flat wall was no minimum, and all or part of it moved with no barrier. The clean barrier in this cell is 20% above that of the same wall in its narrowest cell, for equal areas.", "r²SCAN+rVV10": 1.121, "r²SCAN": 1.153, "PBEsol": 1.043, "LDA": 1.048, "HSE06": 1.21}, {"member": "Hf₀.₅Zr₀.₅O₂ (ordered, in planes that alternate along c)", "note": "In 1 of the 6 relaxed structures, which are marked below, a host atom lies over 1 Å from its place in the clean cell, so the defect has changed its form there. Any value that rests on them includes that change, which in so narrow a cell can take in a whole layer of oxygen. Such a layer can be half reversed, so the wall's stated distances are then only nominal, a lower form at one place may have been refused as another's, and one step's barrier isn't like for like with other defects'. The clean barrier in this cell is 20% above that of the same wall in its narrowest cell, for equal areas.", "r²SCAN+rVV10": 1.061, "r²SCAN": 1.123, "PBEsol": 1.002, "LDA": 0.972, "HSE06": 1.24}], "agreement": {"margin": 0.02, "all methods": {"on_each_member's_sign": {"agree": 2, "disagree": 0}, "on_each_pair's_order": {"agree": 0, "disagree": 1}}, "r²SCAN against r²SCAN+rVV10": {"on_each_member's_sign": {"agree": 2, "disagree": 0}, "on_each_pair's_order": {"agree": 1, "disagree": 0}, "mean_difference": 0.047, "mean_absolute_difference_as_percent_of_the_mean_size": 4.3, "mean_absolute_difference_in_changes_between_members_as_percent_of_their_mean_size": 50.0}, "PBEsol against r²SCAN+rVV10": {"on_each_member's_sign": {"agree": 2, "disagree": 0}, "on_each_pair's_order": {"agree": 1, "disagree": 0}, "mean_difference": -0.0685, "mean_absolute_difference_as_percent_of_the_mean_size": 6.3, "mean_absolute_difference_in_changes_between_members_as_percent_of_their_mean_size": 31.7}, "LDA against r²SCAN+rVV10": {"on_each_member's_sign": {"agree": 2, "disagree": 0}, "on_each_pair's_order": {"agree": 1, "disagree": 0}, "mean_difference": -0.081, "mean_absolute_difference_as_percent_of_the_mean_size": 7.4, "mean_absolute_difference_in_changes_between_members_as_percent_of_their_mean_size": 26.7}, "HSE06 against r²SCAN+rVV10": {"on_each_member's_sign": {"agree": 2, "disagree": 0}, "on_each_pair's_order": {"agree": 0, "disagree": 1}, "mean_difference": 0.134, "mean_absolute_difference_as_percent_of_the_mean_size": 12.3, "mean_absolute_difference_in_changes_between_members_as_percent_of_their_mean_size": 150.0}}}, {"quantity": "the highest climb to pass the defect, in the harder direction, less the clean wall's barrier, in eV", "methods_and_checks": ["Plane-wave PAW DFT at 0 K in the DFT code. The structures are r²SCAN+rVV10's, and the other methods are single points on those, scaled to their own lattices. These barriers are for a periodic cell, and none has been checked against a measurement. In AlN eight defects' effects on one changed by 100% of their mean size, on average, in a cell of twice the area."], "members": [{"member": "HfO₂", "note": "At 1 of its places the flat wall was no minimum, and all or part of it moved with no barrier. The clean barrier in this cell is 20% above that of the same wall in its narrowest cell, for equal areas. Switching carries one part of the defect along, and a wall that leaves it behind wasn't calculated.", "r²SCAN+rVV10": 1.122, "r²SCAN": 1.154, "PBEsol": 1.044, "LDA": 1.048, "HSE06": 1.211}, {"member": "Hf₀.₅Zr₀.₅O₂ (ordered, in planes that alternate along c)", "note": "In 1 of the 6 relaxed structures, which are marked below, a host atom lies over 1 Å from its place in the clean cell, so the defect has changed its form there. Any value that rests on them includes that change, which in so narrow a cell can take in a whole layer of oxygen. Such a layer can be half reversed, so the wall's stated distances are then only nominal, a lower form at one place may have been refused as another's, and one step's barrier isn't like for like with other defects'. The clean barrier in this cell is 20% above that of the same wall in its narrowest cell, for equal areas. Band 2 has a well on its way. Between its images the highest climbs, upwards and downwards, are 0.02 and 0.92 eV in r²SCAN+rVV10, while the other values count only its top and its ends. Switching carries one part of the defect along, and a wall that leaves it behind wasn't calculated.", "r²SCAN+rVV10": 1.061, "r²SCAN": 1.124, "PBEsol": 1.002, "LDA": 0.972, "HSE06": 1.242}], "agreement": {"margin": 0.02, "all methods": {"on_each_member's_sign": {"agree": 2, "disagree": 0}, "on_each_pair's_order": {"agree": 0, "disagree": 1}}, "r²SCAN against r²SCAN+rVV10": {"on_each_member's_sign": {"agree": 2, "disagree": 0}, "on_each_pair's_order": {"agree": 1, "disagree": 0}, "mean_difference": 0.0475, "mean_absolute_difference_as_percent_of_the_mean_size": 4.4, "mean_absolute_difference_in_changes_between_members_as_percent_of_their_mean_size": 50.8}, "PBEsol against r²SCAN+rVV10": {"on_each_member's_sign": {"agree": 2, "disagree": 0}, "on_each_pair's_order": {"agree": 1, "disagree": 0}, "mean_difference": -0.0685, "mean_absolute_difference_as_percent_of_the_mean_size": 6.3, "mean_absolute_difference_in_changes_between_members_as_percent_of_their_mean_size": 31.1}, "LDA against r²SCAN+rVV10": {"on_each_member's_sign": {"agree": 2, "disagree": 0}, "on_each_pair's_order": {"agree": 1, "disagree": 0}, "mean_difference": -0.0815, "mean_absolute_difference_as_percent_of_the_mean_size": 7.5, "mean_absolute_difference_in_changes_between_members_as_percent_of_their_mean_size": 24.6}, "HSE06 against r²SCAN+rVV10": {"on_each_member's_sign": {"agree": 2, "disagree": 0}, "on_each_pair's_order": {"agree": 0, "disagree": 1}, "mean_difference": 0.135, "mean_absolute_difference_as_percent_of_the_mean_size": 12.4, "mean_absolute_difference_in_changes_between_members_as_percent_of_their_mean_size": 150.8}}}]}